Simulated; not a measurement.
{"title": "Ordered monolayers of R–NH₂ (R = dodecyl) on bare WC(0001), ending in W", "method": "Plane-wave PAW DFT in VASP 6.6.1, at 0 K with no vibrations. rev-vdW-DF2 relaxed the structures, and r²SCAN+rVV10, optB88-vdW and BEEF-vdW are single points on those. The three vdW-DFs use VASP's recommended PAW datasets at 500 eV, and r²SCAN+rVV10 harder ones at 600 eV. The single points have real-space projectors, a dipole correction and on a metal a finer mesh of k-points than the relaxations. Smearing is Gaussian, of 0.15 eV on a metal and otherwise 0.03, and energies are extrapolated to none. At each density, rigid molecules with extended chains were packed from random starts, the learned potential PET-MAD-S with D3 relaxed and varied the best of those, and DFT relaxed the lowest few. The free molecule is the lowest of up to four conformers, with its chain extended.", "known_errors": "This kind of calculation missed our marks against measured monolayers, each of which was compared at its measured density, or else at the one with the lowest energy per molecule. For 33 layers the change of work function was off by 0.5 to 0.6 eV (69 to 87%, by the functional), mostly too negative, which is about as poor as guessing one value. Only 8 of those were measured from a clean face, and there rev-vdW-DF2 was off by 0.4 eV (56%). The tilts of 22 were off by 23° (109%), mostly too large. The thicknesses of 13 were off by 18%, and the densities of 18 by 19%, both mostly too small. The energies are unchecked. A second, harder search of 55 random layers found a packing over 0.1 eV lower for 3 of them, by up to 0.3 eV (16%). It moved their changes of work function, which depend strongly on the packing, by about 0.14 eV (12%) on average, and by up to 1.6 eV. Finer k-points moved 16 layers' energies by at most 0.02 eV (0.3% on average). The layer is a perfect crystal with at most three molecules in its cell, on a flat face. So small a cell can space the heads unevenly, which overstates a layer's crowding. A real layer has disordered chains, domains and pinholes, and may rebuild the face, as thiolates do on Cu, Ag and Au by binding adatoms. The search started from the stated form of the head, with acidic protons free to move, so another form may be lower. No barrier to forming the layer, or to its falling apart, was calculated. The energies leave out the entropy that a gas loses on binding, and any solvent, so they don't by themselves say which density forms. ", "face": {"name": "bare WC(0001), ending in W", "made": "The slab was cut from the bulk crystal, with 7 atomic layers, and W outermost on both sides. The lowest 3 are held at the bulk's places. It keeps the lattice constants of r²SCAN+rVV10, and was relaxed again in each layer's own cell."}, "molecule": {"formula": "C₁₂H₂₇N", "smiles": "NCCCCCCCCCCCC", "R": "dodecyl"}, "equation": "R–NH₂ → RNH₂*", "notation": "* marks what is on the face, and a negative energy is downhill from the clean face and the gas. A tilt is from the face's normal, and the thickness runs from the clean face's highest atom to each molecule's highest, both other than H, and is averaged over the cell's molecules. The change of work function is that of the vacuum level over the face, against that under the slab.", "layers": [{"molecules_per_nm²": 5.47, "area_per_molecule_Å²": 18.3, "molecules_in_the_cell": 2, "k_points": "6×9", "energy_of_the_equation_per_molecule_eV": {"rev-vdW-DF2": -1.93, "r²SCAN+rVV10": -2.01, "optB88-vdW": -2.34, "BEEF-vdW": -1.2}, "energy_per_area_in_rev-vdW-DF2_eV_per_nm²": -10.6, "change_of_work_function_eV": {"rev-vdW-DF2": -3.05, "r²SCAN+rVV10": -3.22, "optB88-vdW": -3.05, "BEEF-vdW": -3.01}, "work_function_of_the_clean_slab_eV": {"rev-vdW-DF2": 5.15, "r²SCAN+rVV10": 5.15, "optB88-vdW": 5.08, "BEEF-vdW": 5.1}, "tilt_of_each_tail_degrees": [27, 24], "thickness_Å": 16.2, "gauche_bonds_within_the_cell's_tails": 0, "each_molecule's_bonds_to_the_face_Å": ["N–W 2.31", "N–W 2.38"], "packings_relaxed_with_the_potential": 80, "DFT's_other_packings_above_it_eV_per_molecule": [0.02, 0.02]}, {"molecules_per_nm²": 4.55, "area_per_molecule_Å²": 22.0, "molecules_in_the_cell": 1, "k_points": "9×9", "energy_of_the_equation_per_molecule_eV": {"rev-vdW-DF2": -2.07, "r²SCAN+rVV10": -2.13, "optB88-vdW": -2.46, "BEEF-vdW": -1.54}, "energy_per_area_in_rev-vdW-DF2_eV_per_nm²": -9.4, "change_of_work_function_eV": {"rev-vdW-DF2": -2.8, "r²SCAN+rVV10": -2.97, "optB88-vdW": -2.8, "BEEF-vdW": -2.76}, "work_function_of_the_clean_slab_eV": {"rev-vdW-DF2": 5.15, "r²SCAN+rVV10": 5.15, "optB88-vdW": 5.07, "BEEF-vdW": 5.09}, "tilt_of_each_tail_degrees": [37], "thickness_Å": 14.7, "gauche_bonds_within_the_cell's_tails": 0, "each_molecule's_bonds_to_the_face_Å": ["N–W 2.33"], "packings_relaxed_with_the_potential": 58, "DFT's_other_packings_above_it_eV_per_molecule": [0.03, 0.09]}, {"molecules_per_nm²": 3.9, "area_per_molecule_Å²": 25.6, "molecules_in_the_cell": 2, "k_points": "4×8", "energy_of_the_equation_per_molecule_eV": {"rev-vdW-DF2": -2.08, "r²SCAN+rVV10": -2.14, "optB88-vdW": -2.46, "BEEF-vdW": -1.49}, "energy_per_area_in_rev-vdW-DF2_eV_per_nm²": -8.1, "change_of_work_function_eV": {"rev-vdW-DF2": -2.59, "r²SCAN+rVV10": -2.73, "optB88-vdW": -2.6, "BEEF-vdW": -2.54}, "work_function_of_the_clean_slab_eV": {"rev-vdW-DF2": 5.16, "r²SCAN+rVV10": 5.15, "optB88-vdW": 5.1, "BEEF-vdW": 5.11}, "tilt_of_each_tail_degrees": [46, 48], "thickness_Å": 12.6, "gauche_bonds_within_the_cell's_tails": 0, "each_molecule's_bonds_to_the_face_Å": ["N–W 2.35", "N–W 2.30"], "packings_relaxed_with_the_potential": 80, "DFT's_other_packings_above_it_eV_per_molecule": [0.0, 0.02]}], "between_the_densities": {"molecules_per_nm²_with_the_lowest_energy_per_molecule": {"rev-vdW-DF2": 3.9, "r²SCAN+rVV10": 3.9, "optB88-vdW": 3.9, "BEEF-vdW": 4.55}, "one_density_is_within_0.05_eV_of_the_lowest_in_every_method": true, "energy_of_each_added_molecule_eV": {"from 3.90 to 4.55 per nm²": {"rev-vdW-DF2": -2.0, "r²SCAN+rVV10": -2.1, "optB88-vdW": -2.4, "BEEF-vdW": -1.8}, "from 4.55 to 5.47 per nm²": {"rev-vdW-DF2": -1.3, "r²SCAN+rVV10": -1.4, "optB88-vdW": -1.8, "BEEF-vdW": 0.5}}, "note": "An added molecule's energy is a small difference between two layers, which magnifies their errors several times."}, "structure_of_one_layer": {"molecules_per_nm²": 4.55, "cell_Å": [[-2.518, -4.361, 0.0], [2.518, -4.361, 0.0], [0.0, 0.0, 48.0]], "atoms_Å": ["W 0.00 -5.81 1.00 held", "C -0.84 -1.45 2.42 held", "W 0.00 -5.81 3.83 held", "C -0.84 -1.45 5.26", "W 0.00 -5.81 6.68", "C -0.86 -1.45 8.13", "W -0.00 -5.81 9.55", "W 0.00 -2.91 1.00 held", "C 1.68 -2.91 2.42 held", "W 0.00 -2.91 3.83 held", "C 1.68 -2.91 5.26", "W -0.00 -2.91 6.69", "C 1.69 -2.89 8.13", "W 0.00 -2.91 9.47", "W 0.00 0.00 1.00 held", "C -0.84 -4.36 2.42 held", "W 0.00 0.00 3.83 held", "C -0.84 -4.36 5.26", "W -0.00 0.00 6.69", "C -0.83 -4.37 8.13", "W -0.00 0.00 9.47", "N 0.04 -5.91 11.87", "C -1.19 -6.10 12.66", "C -0.98 -6.58 14.09", "C -2.31 -6.91 14.77", "C -2.16 -7.55 16.15", "C -3.49 -7.90 16.80", "C -3.35 -8.58 18.16", "C -4.69 -8.93 18.81", "C -4.56 -9.63 20.16", "C -5.90 -9.97 20.81", "C -5.78 -10.66 22.16", "C -7.13 -10.97 22.80", "C -7.00 -11.65 24.17", "H 0.67 -6.72 11.99", "H 0.55 -5.07 12.16", "H -1.76 -5.15 12.62", "H -1.81 -6.84 12.10", "H -0.35 -7.50 14.07", "H -0.42 -5.84 14.68", "H -2.92 -5.99 14.85", "H -2.88 -7.60 14.12", "H -1.54 -8.46 16.06", "H -1.59 -6.87 16.82", "H -4.07 -8.55 16.12", "H -4.10 -6.97 16.92", "H -2.77 -7.93 18.85", "H -2.75 -9.50 18.05", "H -5.29 -8.00 18.93", "H -5.28 -9.57 18.12", "H -3.97 -8.99 20.85", "H -3.96 -10.55 20.04", "H -6.49 -9.04 20.92", "H -6.48 -10.61 20.12", "H -5.19 -10.02 22.85", "H -5.19 -11.59 22.05", "H -7.70 -10.04 22.90", "H -7.71 -11.62 22.12", "H -6.46 -11.00 24.88", "H -7.99 -11.87 24.60", "H -6.45 -12.60 24.09"]}, "run_times": ["rev-vdW-DF2 relaxation of a molecule in VASP, with the learned potential PET-MAD-S choosing the steps, 2 runs (40 atoms): 335 to 375 s each on 32 vCPUs (AMD EPYC).", "single points of a molecule in VASP, in rev-vdW-DF2, optB88-vdW, BEEF-vdW (40 atoms): 439 s on 32 vCPUs (AMD EPYC).", "single points of a molecule in VASP, in r²SCAN+rVV10 (40 atoms): 391 s on 32 vCPUs (AMD EPYC).", "search over packings with the learned potential PET-MAD-S and D3, 2 runs (115 to 129 atoms): 501 to 595 s each on 32 vCPUs (AMD EPYC, Intel Xeon).", "rev-vdW-DF2 relaxation in VASP, with the learned potential PET-MAD-S choosing the steps, 10 runs (61 to 129 atoms): 1,156 to 7,844 s each on 32 vCPUs (AMD EPYC, Intel Xeon).", "rev-vdW-DF2 relaxation in VASP, with the learned potential PET-MAD-S choosing the steps, 6 runs (21 to 49 atoms): 581 to 2,647 s each on 16 vCPUs (AMD EPYC, Intel Xeon).", "single points in VASP, in rev-vdW-DF2, optB88-vdW, BEEF-vdW, 3 runs (61 to 129 atoms): 1,952 to 5,379 s each on 32 vCPUs (AMD EPYC).", "single points in VASP, in r²SCAN+rVV10, 6 runs (21 to 129 atoms): 2,045 to 9,405 s each on 32 vCPUs (AMD EPYC, Intel Xeon).", "single points in VASP, in rev-vdW-DF2, with spin, 3 runs (61 to 129 atoms): 977 to 1,116 s each on 32 vCPUs (AMD EPYC, Intel Xeon).", "single points in VASP, in rev-vdW-DF2, optB88-vdW, BEEF-vdW, 3 runs (21 to 49 atoms): 2,557 to 7,403 s each on 16 vCPUs (AMD EPYC, Intel Xeon).", "search over packings with the learned potential PET-MAD-S and D3 (61 atoms): 276 s on 16 vCPUs (AMD EPYC)."]}